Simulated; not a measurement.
{"formula": "Hf6AuGa", "space_group": "Pm-3", "property": "Bader charges", "method": {"name": "r²SCAN, with Bader's analysis of the density", "program": "our DFT code", "known_error": "In our tests on over 100 crystals, our DFT code's and VASP's mean charges of an element differed by 0.01 e in the median, and by about 0.3 e at most, in perchlorates, where our DFT code's match a calculation with all the electrons."}, "notes": ["A Bader charge is not an oxidation state: in a salt it's usually smaller, and in an alloy it also counts how the atoms share the space.", "Our own script averages the atoms' charges, and gives any maximum of the density on a bond between two like atoms of a non-metal or metalloid to those atoms.", "Electrons between the atoms, as in an electride, count as an atom's unless the density has a maximum there.", "The values leave out spin–orbit coupling."], "caution": "The crystal's structure or ground state is in some doubt; see the notes after the results.", "values": {"mean_charges_e": {"Hf": 0.65, "Au": -2.35, "Ga": -1.52}, "mean_basin_volumes_Å3": {"Hf": 18.2, "Au": 28.0, "Ga": 23.6}}, "structure": {"cell": {"a": 5.434}, "sites": [["Hf", "6f", 0.2487, 0, 0.5], ["Au", "1a", 0, 0, 0], ["Ga", "1b", 0.5, 0.5, 0.5]], "relaxed_in": "r²SCAN", "starting_structure": "a guess, made by putting other elements into a known structure and scaling its cell"}, "ground_state": {"method": "r²SCAN", "program": "our DFT code", "energy_above_hull_meV_per_atom": 82, "magnetic_order": "ferromagnetic", "kind_of_order_is_decided_in_this_method": false}, "notes_on_the_results": {"notes": ["The remaining notes are on the crystal's structure and ground state.", "The magnetic order is undecided, since the lowest states are too close to rank with confidence. DFT often gives a metal weak moments that the real one lacks, so this one's may not be real."]}, "run_times": {"this_property": ["Our DFT code, r²SCAN single point with Bader charges (8 atoms, 9×9×9 k-mesh, spin-polarised): 2.1 min on 4 vCPUs (Intel Xeon)."]}}